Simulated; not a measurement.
{"material": "P4₂/mnm TaO₂(100) on R-3c AlF₃(01-12)", "family": "metals on semiconductors and insulators", "design": {"substrate": "AlF3", "film": "TaO2", "fit": 1}, "method": "One abrupt interface between two stoichiometric slabs in vacuum, at 0 K, with the film strained to the substrate. Indices are on the axes of each space group's standard setting. Each crystal was relaxed beforehand in r²SCAN+rVV10 in VASP. The learned potential PET-MAD ranked its faces and endings, and with D3 chose the arrangement, and but for magnetic metals and some other magnets set the film's thinning and inner displacements and each slab's far face, which DFT holds as they are. r²SCAN+rVV10 in our DFT code (PAW, 480 eV, dipole correction) relaxed up to 6 Å on each side of the interface, and the same atoms of each slab alone, for up to three pairs of endings. The values are those of the pair with the highest work of separation less the cost of its two cuts, which is the potential's less what the bare slabs gain in DFT. Band edges are those of the unstrained bulk crystals in HSE06, plus any spin–orbit shift from r²SCAN in VASP, lined up by the atoms' potentials in each slab's middle, and followed to the interface along any field there.", "check_against_measurements": {"summary": "The barriers were compared with published measurements on 249 pairs, whatever face was measured and with a pair's two barriers related by its measured gap, and were 0.45 eV off for electrons and 0.53 for holes (root mean square), with the largest misses on wide gaps. Their differences between two substrates under one metal beat predicting none, though for electrons only narrowly without the gaps of over 5 eV, but those between two metals on one substrate didn't: they were 0.44 eV off against 0.38, though 70% of those measured at 0.2 eV or more had the right sign. The works were compared with those of 62 pairs, mostly from liquid drops on ceramics or glass and then raised by 28% (the median by which the solid metals' calculated surface energies exceed their liquids' measured surface tensions), and were 0.76 J/m² too high on average, most of all on nitrides, SiC and diamond, and their differences were worse than predicting none (1.04 against 0.54 J/m²). The dipole is unchecked. Where two metals' barriers were calculated to differ by 0.65 eV or more, the measured difference was typically a third of that, so a ranking of metals is the calculation's, and may not hold in real contacts. The 25 electron barriers that were calculated at 0.6 eV or less, with 1.5 eV or more for holes, were 0.5 eV too low on average. About a fifth of the library was added after this comparison: most of its magnets, ordered alloys and semimetals, every crystal of over 24 atoms, and those with Pr, Nd or a noble gas. Eleven electron barriers with those metals, seven of them Cr's, were then 0.77 eV off, or 0.43 without Cr on BN, which was 2.2 eV too low. Three more were stopped unfinished.", "properties": {"electron barrier": {"bar": "missed, with an error in a change of substrate of 0.63 eV, against a bar of 0.40 and 1.31 for predicting no change", "least_change_taken_as_resolved": "0.65 eV"}, "hole barrier": {"bar": "missed, with an error in a change of substrate of 0.80 eV, against a bar of 0.40 and 1.71 for predicting no change", "least_change_taken_as_resolved": "0.8 eV"}}, "failed": {"a barrier's change between two metals on one substrate": "an error of 0.44 eV, against a bar of 0.40 and 0.38 for predicting no change", "work of separation": "an error in a change of 1.04 J/m², against a bar of 0.45 and 0.54 for predicting no change"}}, "known_limit": "Against measurements of liquid metals on crystals with a gap, this method's works of separation did worse than predicting no change. They are those of ideal, clean faces, and can be many times the measured ones, above all on diamond, SiC and nitrides. Our DFT code often warns that a k-mesh, which is shifted off Γ, lacks the crystal's symmetry. For 107 bulk crystals with that warning, the HSE06 gaps were within 0.1 eV of VASP's. Its effect on the slabs is untested.", "warnings": ["Nothing tests how far the two crystals would react in time, or whether this interface could be grown. Other faces, endings or oxygen contents can give very different values."], "caution": "Some of these results are doubtful; see the notes after them.", "substrate": {"formula": "AlF3", "space_group": "R-3c", "lattice_lengths_A": [4.795, 4.795, 12.48], "face": "(01-12)", "cells_in_the_ending": 1, "outer_planes_before_relaxing": "F, F₂ at 1.4 Å, Al₂ at 1.7 Å, F₂ at 2.1 Å (the cut goes through a plane of F₂, and leaves it partly filled, with F)", "on_the_relaxed_bare_face": "each element's outermost atom lies at a depth of 0.0 Å for F and 1.6 Å for Al", "hse06_gap_eV": 10.75, "r2scan_rvv10_gap_without_spin_orbit_coupling_eV": 9.22, "spin_orbit_coupling_included": false, "bare_ionisation_energy_eV": 13.57, "bare_electron_affinity_eV": 2.82}, "film": {"formula": "TaO2", "space_group": "P4_2/mnm", "lattice_lengths_A": [4.948, 4.948, 2.853], "face": "(100)", "cells_in_the_ending": 1, "outer_planes_before_relaxing": "O, Ta at 1.1 Å, O at 2.1 Å, O at 2.5 Å", "on_the_relaxed_bare_face": "each element's outermost atom lies at a depth of 0.0 Å for O and 1.4 Å for Ta", "note": "The lattice lengths are the unstrained crystal's, and the bare levels the strained film's.", "bare_work_function_eV": 4.4}, "fit": "5 cells of TaO₂(100) on 3 of AlF₃(01-12), with [010] along [01-1-1], in 71.9 Å² and 219 atoms; the film is strained by +1.0% and +0.8% in the plane and −1.2% along its normal", "values": {"electron_barrier_eV": 3.99, "hole_barrier_eV": 6.76, "work_of_separation_J_per_m2": 1.49, "shortest_distance_across_A": 1.88, "interface_dipole_eV": -2.41}, "standard_errors": {}, "definitions": {"electron_barrier_eV": "The substrate's conduction edge less the Fermi level.", "hole_barrier_eV": "The Fermi level less the substrate's valence edge.", "work_of_separation_J_per_m2": "The energy to part the interface into two relaxed slabs, with the film still strained.", "shortest_distance_across_A": "The shortest distance between an atom of the substrate and one of the film.", "interface_dipole_eV": "How far joining raises the film's levels against the substrate's, from where a common vacuum level puts them."}, "search": ["the learned potential PET-MAD, with D3's dispersion, relaxed 32 placings, and has a work of separation of 1.44 J/m² for this one", "AlF₃ ends, before relaxing and in one cell of its face, in F, F₂ at 1.4 Å, Al₂ at 1.7 Å, F₂ at 2.1 Å (the cut goes through a plane of F₂, and leaves it partly filled, with F)", "TaO₂ ends, before relaxing and in one cell of its face, in O, Ta at 1.1 Å, O at 2.1 Å, O at 2.5 Å"], "other_endings": [], "bonding": "shortest distance across 1.88 Å (O–Al, the film's atom first); contacts within 1.17 times their covalent radii and 0.7 Å of both atoms' shortest: O–Al 4.2 per nm² at 1.88–1.93 Å, Ta–F 4.2 per nm² at 2.08–2.15 Å", "structure": {"cell_A": [[0.0, 4.997, 0.0], [-14.385, 0.0, 0.0], [0.0, 0.0, 48.0]], "symbols": "F F F Al Al F F F F F F Al Al F F F F F F Al Al F F F F F F Al Al F F F F F F Al Al F F F F F F Al Al F F F F F F Al Al F F F F F F Al Al F F F F F F Al Al F F F F F F Al Al F F F F F F Al Al F F F F F F Al Al F F F F F F Al Al F F F F F F Al Al F F F F F F Al Al F F F F F F Al Al F F F F F F Al Al F F F F F F Al Al F F F O Ta O O Ta O O Ta O O Ta O O Ta O O Ta O O Ta O O Ta O O Ta O O Ta O O Ta O O Ta O O Ta O O Ta O O Ta O O Ta O O Ta O O Ta O O Ta O O Ta O O Ta O O Ta O O Ta O O Ta O O Ta O", "substrate_atoms": 144, "positions_from_the_learned_potential_A": [[-5.28, 1.12, 7.41], [-8.07, 2.05, 8.79], [-8.48, 4.5, 8.73], [-4.76, 0.99, 8.99], [-7.2, 3.46, 9.34], [-6.16, 4.88, 9.45], [-5.74, 2.48, 9.5], [-7.74, 3.39, 10.98], [-9.12, 0.88, 10.84], [-5.76, 4.3, 12.28], [-6.24, 1.81, 12.28], [-7.19, 3.29, 12.68], [-4.79, 0.79, 12.6], [-8.63, 2.27, 13.0], [-8.15, 4.77, 13.0], [-5.28, 0.69, 14.38], [-6.71, 3.19, 14.38], [-8.15, 1.61, 15.76], [-8.63, 4.11, 15.76], [-4.8, 0.59, 16.11], [-7.19, 3.09, 16.11], [-6.24, 4.57, 16.46], [-5.75, 2.07, 16.46], [-7.68, 2.99, 17.84], [-9.11, 0.49, 17.84], [-5.75, 3.91, 19.22], [-6.24, 1.41, 19.22], [-7.19, 2.89, 19.56], [-4.8, 0.4, 19.56], [-8.63, 1.88, 19.91], [-8.15, 4.38, 19.91], [-5.28, 0.3, 21.29], [-6.71, 2.8, 21.29], [-8.14, 1.2, 22.7], [-8.64, 3.7, 22.73], [-4.8, 0.2, 23.05], [-7.19, 2.69, 23.03], [-6.24, 4.18, 23.4], [-5.74, 1.69, 23.39], [-7.64, 2.54, 24.8], [-9.17, 0.14, 24.8], [-5.79, 3.56, 26.23], [-6.21, 1.05, 26.41], [-7.24, 2.51, 26.54], [-9.68, 5.0, 26.53], [-8.71, 1.48, 26.9], [-8.25, 3.97, 26.81], [-6.81, 2.64, 28.32], [-0.48, 1.12, 7.41], [-3.28, 2.05, 8.79], [-3.69, 4.5, 8.73], [-14.35, 0.99, 8.99], [-2.4, 3.46, 9.34], [-1.37, 4.88, 9.45], [-0.94, 2.48, 9.5], [-2.94, 3.39, 10.98], [-4.33, 0.88, 10.84], [-0.96, 4.3, 12.28], [-1.44, 1.81, 12.28], [-2.39, 3.29, 12.68], [-14.38, 0.79, 12.6], [-3.84, 2.27, 13.0], [-3.35, 4.77, 13.0], [-0.48, 0.69, 14.38], [-1.91, 3.19, 14.38], [-3.35, 1.61, 15.76], [-3.84, 4.11, 15.76], [-0.0, 0.59, 16.11], [-2.4, 3.09, 16.11], [-1.44, 4.57, 16.46], [-0.96, 2.07, 16.46], [-2.88, 2.99, 17.84], [-4.31, 0.49, 17.84], [-0.96, 3.91, 19.22], [-1.44, 1.41, 19.22], [-2.4, 2.89, 19.56], [-0.0, 0.4, 19.56], [-3.84, 1.88, 19.91], [-3.35, 4.38, 19.91], [-0.48, 0.3, 21.29], [-1.91, 2.8, 21.29], [-3.35, 1.21, 22.73], [-3.84, 3.71, 22.77], [-14.38, 0.2, 22.99], [-2.37, 2.7, 23.03], [-1.44, 4.2, 23.39], [-0.92, 1.7, 23.35], [-2.75, 2.53, 24.82], [-4.37, 0.15, 24.84], [-0.85, 3.57, 26.17], [-1.38, 0.97, 26.39], [-2.27, 2.51, 26.55], [-4.75, 0.01, 26.6], [-3.73, 1.49, 26.98], [-3.31, 3.93, 26.8], [-1.52, 2.67, 28.29], [-10.07, 1.12, 7.41], [-12.87, 2.05, 8.79], [-13.28, 4.5, 8.73], [-9.56, 0.99, 8.99], [-11.99, 3.46, 9.34], [-10.96, 4.88, 9.45], [-10.54, 2.48, 9.5], [-12.53, 3.39, 10.98], [-13.92, 0.88, 10.84], [-10.55, 4.3, 12.28], [-11.03, 1.81, 12.28], [-11.98, 3.29, 12.68], [-9.58, 0.79, 12.6], [-13.43, 2.27, 13.0], [-12.94, 4.77, 13.0], [-10.07, 0.69, 14.38], [-11.5, 3.19, 14.38], [-12.94, 1.61, 15.76], [-13.43, 4.11, 15.76], [-9.59, 0.59, 16.11], [-11.99, 3.09, 16.11], [-11.03, 4.57, 16.46], [-10.55, 2.07, 16.46], [-12.47, 2.99, 17.84], [-13.9, 0.49, 17.84], [-10.55, 3.91, 19.22], [-11.03, 1.41, 19.22], [-11.99, 2.89, 19.56], [-9.59, 0.4, 19.56], [-13.43, 1.88, 19.91], [-12.94, 4.38, 19.91], [-10.07, 0.3, 21.29], [-11.5, 2.8, 21.29], [-12.92, 1.19, 22.62], [-13.45, 3.7, 22.67], [-9.6, 0.2, 23.03], [-11.99, 2.69, 22.98], [-11.05, 4.18, 23.38], [-10.54, 1.7, 23.37], [-12.48, 2.54, 24.68], [-13.94, 0.18, 24.72], [-10.49, 3.44, 26.09], [-11.08, 1.03, 26.15], [-11.99, 2.53, 26.38], [-14.24, 0.04, 26.47], [-13.47, 1.62, 26.73], [-12.74, 4.12, 26.5], [-11.89, 2.58, 28.23], [-5.16, 3.93, 40.59], [-3.72, 4.33, 39.36], [-5.16, 0.59, 38.63], [-3.73, 2.95, 38.05], [-5.17, 1.82, 36.99], [-3.73, 0.67, 36.02], [-5.17, 3.21, 35.61], [-3.73, 4.29, 34.56], [-5.14, 0.39, 33.57], [-3.69, 2.82, 33.09], [-5.3, 1.77, 32.16], [-3.69, 0.74, 31.29], [-5.07, 2.93, 30.54], [-3.82, 4.39, 29.99], [-5.08, 4.74, 28.45], [-8.04, 3.93, 40.59], [-6.6, 4.33, 39.36], [-8.04, 0.59, 38.63], [-6.61, 2.95, 38.05], [-8.04, 1.82, 36.99], [-6.61, 0.67, 36.02], [-8.04, 3.21, 35.61], [-6.6, 4.29, 34.56], [-8.07, 0.4, 33.54], [-6.61, 2.94, 33.16], [-7.92, 1.79, 32.12], [-6.61, 0.53, 31.16], [-8.12, 3.12, 30.63], [-6.52, 4.15, 29.71], [-7.99, 0.13, 28.99], [-10.91, 3.93, 40.59], [-9.47, 4.33, 39.36], [-10.91, 0.59, 38.63], [-9.48, 2.95, 38.05], [-10.92, 1.82, 36.99], [-9.48, 0.67, 36.02], [-10.92, 3.21, 35.61], [-9.48, 4.29, 34.56], [-10.93, 0.37, 33.51], [-9.55, 2.81, 33.09], [-11.1, 1.79, 32.13], [-9.54, 0.81, 31.23], [-10.92, 3.12, 30.63], [-9.5, 4.44, 29.94], [-10.55, 4.8, 28.31], [-13.79, 3.93, 40.59], [-12.35, 4.33, 39.36], [-13.79, 0.59, 38.63], [-12.36, 2.95, 38.05], [-13.8, 1.82, 36.99], [-12.36, 0.67, 36.02], [-13.8, 3.21, 35.61], [-12.36, 4.29, 34.56], [-13.78, 0.39, 33.49], [-12.41, 2.91, 33.13], [-13.79, 1.76, 32.02], [-12.35, 0.65, 30.87], [-13.72, 3.13, 30.48], [-12.17, 4.21, 29.52], [-13.97, 4.8, 28.41], [-2.28, 3.93, 40.59], [-0.84, 4.33, 39.36], [-2.28, 0.59, 38.63], [-0.85, 2.95, 38.05], [-2.29, 1.82, 36.99], [-0.85, 0.67, 36.02], [-2.29, 3.21, 35.61], [-0.85, 4.29, 34.56], [-2.29, 0.39, 33.54], [-0.79, 2.91, 33.13], [-2.11, 1.79, 32.14], [-0.84, 0.59, 31.02], [-2.35, 3.16, 30.69], [-0.89, 4.18, 29.64], [-2.37, 0.08, 28.9]], "relaxed_positions_A": [[-5.28, 1.12, 7.41], [-8.07, 2.05, 8.79], [-8.48, 4.5, 8.73], [-4.76, 0.99, 8.99], [-7.2, 3.46, 9.34], [-6.16, 4.88, 9.45], [-5.74, 2.48, 9.5], [-7.74, 3.39, 10.98], [-9.12, 0.88, 10.84], [-5.76, 4.3, 12.28], [-6.24, 1.81, 12.28], [-7.19, 3.29, 12.68], [-4.79, 0.79, 12.6], [-8.63, 2.27, 13.0], [-8.15, 4.77, 13.0], [-5.28, 0.69, 14.38], [-6.71, 3.19, 14.38], [-8.15, 1.61, 15.76], [-8.63, 4.11, 15.76], [-4.8, 0.59, 16.11], [-7.19, 3.09, 16.11], [-6.24, 4.57, 16.46], [-5.75, 2.07, 16.46], [-7.68, 2.99, 17.84], [-9.11, 0.49, 17.84], [-5.75, 3.91, 19.22], [-6.24, 1.41, 19.22], [-7.19, 2.89, 19.56], [-4.8, 0.4, 19.56], [-8.63, 1.88, 19.91], [-8.15, 4.38, 19.91], [-5.28, 0.3, 21.29], [-6.71, 2.8, 21.29], [-8.15, 1.21, 22.68], [-8.64, 3.71, 22.72], [-4.8, 0.2, 23.05], [-7.2, 2.69, 23.03], [-6.24, 4.18, 23.39], [-5.75, 1.69, 23.37], [-7.65, 2.55, 24.79], [-9.16, 0.13, 24.79], [-5.79, 3.55, 26.19], [-6.22, 1.05, 26.37], [-7.23, 2.51, 26.53], [-9.68, 4.99, 26.55], [-8.69, 1.48, 26.89], [-8.23, 3.97, 26.81], [-6.76, 2.62, 28.31], [-0.48, 1.12, 7.41], [-3.28, 2.05, 8.79], [-3.69, 4.5, 8.73], [-14.35, 0.99, 8.99], [-2.4, 3.46, 9.34], [-1.37, 4.88, 9.45], [-0.94, 2.48, 9.5], [-2.94, 3.39, 10.98], [-4.33, 0.88, 10.84], [-0.96, 4.3, 12.28], [-1.44, 1.81, 12.28], [-2.39, 3.29, 12.68], [-14.38, 0.79, 12.6], [-3.84, 2.27, 13.0], [-3.35, 4.77, 13.0], [-0.48, 0.69, 14.38], [-1.91, 3.19, 14.38], [-3.35, 1.61, 15.76], [-3.84, 4.11, 15.76], [0.0, 0.59, 16.11], [-2.4, 3.09, 16.11], [-1.44, 4.57, 16.46], [-0.96, 2.07, 16.46], [-2.88, 2.99, 17.84], [-4.31, 0.49, 17.84], [-0.96, 3.91, 19.22], [-1.44, 1.41, 19.22], [-2.4, 2.89, 19.56], [0.0, 0.4, 19.56], [-3.84, 1.88, 19.91], [-3.35, 4.38, 19.91], [-0.48, 0.3, 21.29], [-1.91, 2.8, 21.29], [-3.35, 1.22, 22.7], [-3.83, 3.71, 22.75], [-14.38, 0.2, 23.0], [-2.38, 2.7, 23.04], [-1.45, 4.19, 23.37], [-0.92, 1.71, 23.33], [-2.75, 2.52, 24.81], [-4.38, 0.15, 24.82], [-0.85, 3.57, 26.16], [-1.38, 0.99, 26.36], [-2.29, 2.51, 26.55], [-4.76, 0.0, 26.59], [-3.76, 1.5, 26.95], [-3.32, 3.94, 26.77], [-1.58, 2.69, 28.26], [-10.07, 1.12, 7.41], [-12.87, 2.05, 8.79], [-13.28, 4.5, 8.73], [-9.56, 0.99, 8.99], [-11.99, 3.46, 9.34], [-10.96, 4.88, 9.45], [-10.54, 2.48, 9.5], [-12.53, 3.39, 10.98], [-13.92, 0.88, 10.84], [-10.55, 4.3, 12.28], [-11.03, 1.81, 12.28], [-11.98, 3.29, 12.68], [-9.58, 0.79, 12.6], [-13.43, 2.27, 13.0], [-12.94, 4.77, 13.0], [-10.07, 0.69, 14.38], [-11.5, 3.19, 14.38], [-12.94, 1.61, 15.76], [-13.43, 4.11, 15.76], [-9.59, 0.59, 16.11], [-11.99, 3.09, 16.11], [-11.03, 4.57, 16.46], [-10.55, 2.07, 16.46], [-12.47, 2.99, 17.84], [-13.9, 0.49, 17.84], [-10.55, 3.91, 19.22], [-11.03, 1.41, 19.22], [-11.99, 2.89, 19.56], [-9.59, 0.4, 19.56], [-13.43, 1.88, 19.91], [-12.94, 4.38, 19.91], [-10.07, 0.3, 21.29], [-11.5, 2.8, 21.29], [-12.93, 1.2, 22.62], [-13.44, 3.7, 22.66], [-9.6, 0.2, 23.04], [-11.99, 2.69, 22.98], [-11.05, 4.18, 23.36], [-10.54, 1.7, 23.35], [-12.47, 2.54, 24.67], [-13.94, 0.18, 24.72], [-10.5, 3.45, 26.08], [-11.08, 1.03, 26.14], [-11.98, 2.53, 26.38], [-14.25, 0.04, 26.5], [-13.46, 1.61, 26.72], [-12.75, 4.11, 26.5], [-11.88, 2.59, 28.22], [-5.2, 3.94, 40.61], [-3.76, 4.35, 39.37], [-5.2, 0.6, 38.65], [-3.77, 2.97, 38.07], [-5.21, 1.83, 37.01], [-3.77, 0.69, 36.03], [-5.2, 3.23, 35.63], [-3.77, 4.31, 34.57], [-5.16, 0.42, 33.59], [-3.7, 2.85, 33.12], [-5.34, 1.79, 32.19], [-3.73, 0.77, 31.27], [-5.07, 2.99, 30.64], [-3.87, 4.43, 29.98], [-5.1, 4.73, 28.42], [-8.08, 3.94, 40.61], [-6.64, 4.35, 39.37], [-8.08, 0.6, 38.65], [-6.65, 2.97, 38.07], [-8.08, 1.83, 37.01], [-6.65, 0.69, 36.03], [-8.08, 3.23, 35.63], [-6.64, 4.31, 34.57], [-8.14, 0.43, 33.56], [-6.67, 2.98, 33.16], [-7.96, 1.8, 32.13], [-6.61, 0.54, 31.18], [-8.16, 3.1, 30.6], [-6.56, 4.15, 29.69], [-7.98, 0.19, 29.01], [-10.95, 3.94, 40.61], [-9.51, 4.35, 39.37], [-10.95, 0.6, 38.65], [-9.52, 2.97, 38.07], [-10.96, 1.83, 37.01], [-9.52, 0.69, 36.03], [-10.96, 3.23, 35.63], [-9.52, 4.31, 34.57], [-10.97, 0.36, 33.5], [-9.61, 2.85, 33.1], [-11.16, 1.81, 32.15], [-9.59, 0.83, 31.23], [-10.92, 3.12, 30.63], [-9.55, 4.46, 29.95], [-10.51, 4.79, 28.28], [-13.83, 3.94, 40.61], [-12.39, 4.35, 39.37], [-13.83, 0.6, 38.65], [-12.4, 2.97, 38.07], [-13.84, 1.83, 37.01], [-12.4, 0.69, 36.03], [-13.84, 3.23, 35.63], [-12.4, 4.31, 34.57], [-13.83, 0.38, 33.52], [-12.46, 2.92, 33.14], [-13.83, 1.77, 32.01], [-12.39, 0.67, 30.86], [-13.76, 3.19, 30.46], [-12.18, 4.23, 29.52], [-14.02, 4.83, 28.39], [-2.32, 3.94, 40.61], [-0.88, 4.35, 39.37], [-2.32, 0.6, 38.65], [-0.89, 2.97, 38.07], [-2.33, 1.83, 37.01], [-0.89, 0.69, 36.03], [-2.33, 3.23, 35.63], [-0.89, 4.31, 34.57], [-2.33, 0.4, 33.54], [-0.83, 2.93, 33.14], [-2.14, 1.82, 32.17], [-0.89, 0.62, 31.0], [-2.38, 3.18, 30.67], [-0.95, 4.23, 29.63], [-2.41, 0.12, 28.86]], "largest_force_eV_per_A": 0.091}, "notes_on_the_results": {"warnings": ["AlF₃'s bare levels, and so the dipole, are those of its partly filled plane, and may be far from a real surface's. So may the line-up, where the crystals hardly bond."]}, "run_times": ["structure search with the learned potential PET-MAD and D3 (219 atoms): 588 s on 16 vCPUs (Intel Xeon).", "r²SCAN+rVV10 potentials and edges of a bulk crystal in our DFT code (8 atoms): 9 s on 16 vCPUs (AMD EPYC).", "HSE06 band edges of a bulk crystal in our DFT code (8 atoms): 10 s on 16 vCPUs (Intel Xeon).", "r²SCAN+rVV10 relaxation of a slab in our DFT code, 3 runs (75 to 219 atoms): 163 to 1,409 s each on 16 vCPUs (AMD EPYC, Intel Xeon).", "r²SCAN+rVV10 single point of a slab in our DFT code, 3 runs (75 to 219 atoms): 47 to 239 s each on 16 vCPUs (AMD EPYC)."]}